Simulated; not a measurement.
{"formula": "Mg2Ir12P7", "space_group": "P-6", "property": "Bader charges", "method": {"name": "r²SCAN, with Bader's analysis of the density", "program": "our DFT code", "known_error": "In our tests on over 100 crystals, our DFT code's and VASP's mean charges of an element differed by 0.01 e in the median, and by about 0.3 e at most, in perchlorates, where our DFT code's match a calculation with all the electrons."}, "notes": ["Sites are numbered by element in the order of the structure's list, and are given only where an element's atoms differ by 0.05 e or more.", "A Bader charge is not an oxidation state: in a salt it's usually smaller, and in an alloy it also counts how the atoms share the space.", "Our own script averages the atoms' charges, and gives any maximum of the density on a bond between two like atoms of a non-metal or metalloid to those atoms.", "Electrons between the atoms, as in an electride, count as an atom's unless the density has a maximum there.", "The values leave out spin–orbit coupling."], "values": {"mean_charges_e": {"Mg": 1.69, "Ir": -0.34, "P": 0.11}, "charges_of_unlike_sites_e": {"Ir1": -0.46, "Ir2": -0.28, "Ir3": -0.48, "Ir4": -0.16, "P1": 0.24, "P2": 0.1, "P3": 0.07}, "mean_basin_volumes_Å3": {"Mg": 5.7, "Ir": 17.2, "P": 12.2}}, "structure": {"cell": {"a": 9.639, "c": 3.764}, "sites": [["Mg", "1a", 0, 0, 0], ["Mg", "1d", "1/3", "2/3", 0.5], ["Ir", "3j", 0.1281, 0.4073, 0], ["Ir", "3j", 0.4006, 0.2236, 0], ["Ir", "3k", 0.0491, 0.7934, 0.5], ["Ir", "3k", 0.5082, 0.0607, 0.5], ["P", "1e", "2/3", "1/3", 0], ["P", "3j", 0.077, 0.6157, 0], ["P", "3k", 0.2573, 0.0472, 0.5]], "relaxed_in": "r²SCAN", "starting_structure": "a guess, made by putting other elements into another crystal's structure, and relaxing or resizing it with learned potentials"}, "ground_state": {"method": "r²SCAN", "program": "our DFT code", "energy_above_hull_meV_per_atom": 54, "magnetic_order": "none"}, "run_times": {"this_property": ["Our DFT code, r²SCAN single point with Bader charges (21 atoms, 325 k-points): 45 s on 16 vCPUs (Intel Xeon)."]}}